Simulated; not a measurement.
{"reaction": "MoH2(EtCp)2 + HCl → MoH(EtCp)2Cl + H2", "what": "Protolysis in the gas: the Cl of HCl takes the place of H on Mo, and that leaves with its H.", "abbreviations": {"EtCp": "ethylcyclopentadienyl, C7H9"}, "about": "One reaction of two uncharged molecules in the gas. The first is a precursor for atomic layer or chemical vapour deposition, a fragment of one or the product of its earlier exchanges, and the other a co-reactant, etchant, by-product or radical that it may meet. Such reactions run where doses overlap, and are only analogues of those on a surface. The reaction was listed by rule, so the same pair may react faster in another way, and its molecules may never have been made. Each is taken as a monomer, though some, such as BH3 and many of Al's, dimerise. Formulas show which atoms are joined, and no multiple bonds.", "method": {"program": "PySCF 2.15.1, in Gaussian basis sets with density fitting. Elements beyond Kr have scalar-relativistic core potentials, and lighter ones no relativity.", "search": "The learned potential OrbMol-v2 searched each molecule's shapes, conformers and spins. It sought the path from random guesses with the bonds half made, and by drawing the free molecules together, and followed each saddle down on both sides. Isomers of one complex are taken to interconvert freely.", "structures": "The lowest few forms of each molecule and the lowest path's saddles were relaxed in ωB97X-D3(BJ), in def2-TZVP with def2-SVP on C and H. So were that path's intermediates, and the reactants' complex and the deepest one where the potential binds them by over 34 kJ/mol, in one whole spin. That functional also gave the harmonic vibrations (by finite differences), the dipoles, the Mayer bond orders and the Hirshfeld charges, whose free atoms are spherical, spin-restricted Hartree–Fock ones.", "energies": "Single points on those structures in def2-TZVPD, with no counterpoise correction. ωB97M-V is the main method, and each molecule has the spin that is lowest in it. Open shells are unrestricted, and so is a singlet saddle, pair's complex or molecule with a partly filled d shell, where ωB97X-D3(BJ) finds that lower. Those states were tested for stability only in that functional, from which the others start. The d⁰ molecules of Cr, Ru and Os were tested too, unless a doubt says otherwise, but are taken as open shells only where all four functionals prefer that by 8 kJ/mol or more, since exact exchange favours it. Other singlet molecules are restricted and untested. r²SCAN has no exact exchange, and usually puts barriers too low. Spin–orbit coupling is left out, but for the levels of free O, OH and halogen atoms, which are from separate first-order PBE0 runs in our DFT code.", "thermal_terms": "Ideal gases at 1 bar, of rigid rotors with unscaled harmonic vibrations, each in one conformer. The entropy of modes under about 100 cm⁻¹ is damped by Grimme's formula. All the methods share these terms.", "rates": "Transition-state theory from the free reactants over each saddle, with Eckart's tunnelling. That is in series with their meeting, as hard spheres 5 Å across, and with the products' parting, by detailed balance with such a meeting (or for a single product, with its falling apart at kT/h). They're forward rates, in the limit of high pressure, with any complex in a steady state. An error of 10 kJ/mol changes one eightfold at 300 °C. The shared entropies' error can be tenfold too, and isn't in the spread."}, "known_errors": ["Against measurements on small molecules, ωB97M-V missed three of our five marks. Its reaction enthalpies are off by 7 kJ/mol on average (8%) in 27 cases with no transition metal, which passed, and by 20 (24%) in 14 with one, which missed. Its 16 rates of abstraction are off threefold on average, which passed. Its 12 other rates are off twentyfold, and their changes between like cases by 106%, which missed. The worst are its only two of transition metals: Ti(NMe2)4 with NH3 is ten million times too slow, for no known reason, and Fe(CO)4 with H2, which changes spin, 20,000 times too fast. Its 20 activation energies are off by 7 kJ/mol (42%), which missed. In that order CCSD(T), which lacks that Ti case, is off by 6%, 16%, elevenfold, eightfold and 21%. Four more cases have no calculated rate. Nearly all the rates are of silanes and germanes, and none is of Mo, W, Ru, Rh or Ir, nor of an exchange between centres, a silylation, an addition to an oxo or a transfer of O.", "In 47 random cases with a rate, most of them small, a separate search from other random starts gave one over ten times higher in 1 (2%), by 300,000 times, and over ten times lower in 2.", "DFT refines only the potential's lowest saddle for a stage, unless that fails. "], "molecules": {"MoH2(EtCp)2": {"spin": "singlet", "reacting_bonds": ["Mo–H 1.67 Å, order 0.84"], "charges_e": ["Mo +0.35"], "dipole_D": 0.99, "symmetry_number": 1}, "HCl": {"spin": "singlet", "reacting_bonds": ["H–Cl 1.28 Å, order 0.99"], "dipole_D": 1.26, "symmetry_number": 1}, "MoH(EtCp)2Cl": {"spin": "singlet", "reacting_bonds": ["Mo–Cl 2.46 Å, order 0.81"], "charges_e": ["Mo +0.43"], "dipole_D": 4.72, "symmetry_number": 1}, "H2": {"spin": "singlet", "reacting_bonds": ["H–H 0.76 Å, order 1.00"], "dipole_D": 0.0, "symmetry_number": 2}}, "reaction_enthalpy_at_298_K_kJ_mol": {"ωB97M-V": -53.8, "PW6B95-D3(BJ)": -61.5, "PBE0-D3(BJ)": -51.8, "r²SCAN-D4": -59.5, "range": "9.7 kJ/mol, 17% of their mean size", "signs": "agree"}, "of_which_zero_point_kJ_mol": -5.8, "reaction_entropy_at_298_K_J_mol_K": -29.5, "ωB97M-V_reaction_free_energy_at_1_bar_kJ_mol": {"100 °C": -42.7, "200 °C": -39.9, "300 °C": -37.2, "400 °C": -34.7}, "paths": [{"whole_spin": "singlet", "tries": 224, "path": "The lowest found. A lower one may exist.", "stages": [{"imaginary_mode_cm-1": "645i", "enthalpy_over_the_free_reactants_at_298_K_kJ_mol": {"ωB97M-V": 103.5, "PW6B95-D3(BJ)": 92.9, "PBE0-D3(BJ)": 102.7, "r²SCAN-D4": 95.5, "range": "10.6 kJ/mol, 11% of their mean size", "signs": "agree"}, "of_which_zero_point_kJ_mol": 3.2, "entropy_at_298_K_J_mol_K": -140.7, "parting": ["Mo–H 2.35 Å, order 0.20", "H–Cl 2.18 Å, order 0.08"], "forming": ["Mo–Cl 3.17 Å, order 0.37", "H–H 0.79 Å, order 0.76"], "other_bonds_between_the_two": ["Mo–H 2.39 Å, order 0.16"], "charge_on_the_first_reactants_atoms_e": 0.56, "structure_Å": "Mo 0.00 0.00 0.00; C -3.92 -0.86 -0.38; H -4.96 -0.75 -0.04; H -3.34 -1.34 0.42; H -3.94 -1.54 -1.25; C -3.33 0.50 -0.75; H -3.40 1.19 0.10; H -3.93 0.95 -1.56; C -1.90 0.46 -1.22; C -1.18 -0.66 -1.76; H -1.58 -1.67 -1.88; C 0.09 -0.18 -2.21; H 0.84 -0.78 -2.73; C 0.18 1.22 -1.93; H 1.03 1.88 -2.08; C -1.04 1.59 -1.33; H -1.23 2.58 -0.91; C -0.91 -0.97 3.80; H -1.51 -1.46 4.58; H -1.56 -0.25 3.28; H -0.11 -0.40 4.30; C -0.35 -2.00 2.83; H 0.26 -2.74 3.39; H -1.17 -2.57 2.36; C 0.53 -1.44 1.74; C 1.40 -0.32 1.81; H 1.40 0.44 2.60; C 2.17 -0.23 0.63; H 2.89 0.56 0.41; C 1.78 -1.31 -0.21; H 2.22 -1.57 -1.17; C 0.74 -2.05 0.46; H 0.26 -2.96 0.11; H -1.33 -0.55 0.79; H -1.25 1.26 1.54; Cl 1.13 2.84 0.83; H -0.67 1.78 1.44"}], "lowest_complexes_found": [{"what": "the reactants' complex", "enthalpy_over_the_free_reactants_at_298_K_kJ_mol": {"ωB97M-V": -35.1, "PW6B95-D3(BJ)": -36.1, "PBE0-D3(BJ)": -40.9, "r²SCAN-D4": -39.8, "range": "5.8 kJ/mol, 15% of their mean size", "signs": "agree"}, "entropy_at_298_K_J_mol_K": -137.3, "parting": ["Mo–H 1.68 Å, order 0.80", "H–Cl 1.32 Å, order 0.86"], "forming": ["Mo–Cl 3.91 Å, order 0.05", "H–H 1.67 Å, order 0.05"], "charge_on_the_first_reactants_atoms_e": 0.09}]}], "rates": {"°C": [100, 200, 300, 400], "log10_rate_constant_cm3_per_molecule_and_s": {"ωB97M-V": [-28.2, -25.0, -22.9, -21.4], "PW6B95-D3(BJ)": [-26.7, -23.8, -21.9, -20.6], "PBE0-D3(BJ)": [-28.1, -24.9, -22.8, -21.3], "r²SCAN-D4": [-27.0, -24.1, -22.2, -20.7], "range": [1.5, 1.2, 1.0, 0.8]}, "ωB97M-V_log10_chance_per_collision": [-18.8, -15.6, -13.6, -12.1], "ωB97M-V_limited_at_300_°C_by": "a saddle", "ωB97M-V_tunnelling_factor_at_the_highest_saddle": [1.3, 1.2, 1.1, 1.1]}, "run_times": ["search over shapes, conformers and spins, with the learned potential OrbMol-v2, 2 runs (35 atoms): 283 to 293 s each on 16 vCPUs (Intel Xeon).", "ωB97X-D3(BJ) relaxations and vibrations, and single points in four functionals, in PySCF, 2 runs (35 atoms): 4,807 to 11,143 s each on 16 vCPUs (AMD EPYC).", "search over shapes, conformers and spins, with the learned potential OrbMol-v2, 2 runs (2 atoms): 10 to 12 s each on 4 vCPUs (AMD EPYC, Intel Xeon).", "ωB97X-D3(BJ) relaxations and vibrations, and single points in four functionals, in PySCF, 2 runs (2 atoms): 8 s each on 4 vCPUs (AMD EPYC).", "search for a reaction's path, with the learned potential OrbMol-v2, 2 runs (37 atoms): 2,261 to 2,490 s each on 16 vCPUs (AMD EPYC).", "ωB97X-D3(BJ) saddle search and vibrations, and single points in four functionals, in PySCF (37 atoms): 7,859 s on 16 vCPUs (AMD EPYC).", "ωB97X-D3(BJ) relaxation of a complex, its vibrations, and single points in four functionals, in PySCF (37 atoms): 6,330 s on 16 vCPUs (AMD EPYC)."]}